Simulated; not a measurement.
{"material": "Fm-3m SrSe(100) on R-3m ScAlCO(01-12)", "family": "junctions of semiconductors and insulators", "design": {"substrate": "ScAlCO", "film": "SrSe", "fit": 1}, "method": "One abrupt interface between two stoichiometric slabs in vacuum, at 0 K, with the film strained to the substrate. Indices are on the axes of each space group's standard setting. Each crystal was relaxed beforehand in r²SCAN+rVV10 in VASP. The learned potential PET-MAD ranked its faces and endings, and with D3 chose the arrangement, and but for magnetic metals and some other magnets set the film's thinning and inner displacements and each slab's far face, which DFT holds as they are. r²SCAN+rVV10 in our DFT code (PAW, 480 eV, dipole correction) relaxed up to 6 Å on each side of the interface, and the same atoms of each slab alone, for up to three pairs of endings. The values are those of the pair with the highest work of separation less the cost of its two cuts, which is the potential's less what the bare slabs gain in DFT. Band edges are those of the unstrained bulk crystals in HSE06, plus any spin–orbit shift from r²SCAN in VASP, lined up by the atoms' potentials in each slab's middle, and followed to the interface along any field there.", "check_against_measurements": {"summary": "The valence offsets were compared with published measurements on 103 pairs, whatever face was measured, and the conduction offsets on 40, many of them derived from measured gaps. They were 0.91 and 0.93 eV off (root mean square). Half of the valence offsets were within 0.38 eV, but 19 missed by over 1 eV, and the worst by 3.9 eV. Sorted afterwards, those with a face that is said to be made neutral by a partly filled plane, or with a warning of a field, did no better than predicting no change, and those with a gap of over 6 eV were about 1.2 eV off. The work and the dipole are unchecked. About a fifth of the library was added after this comparison: most of its magnets, ordered alloys and semimetals, every crystal of over 24 atoms, and those with Pr, Nd or a noble gas.", "properties": {"valence offset": {"bar": "missed, with a mean error in a change of 0.92 eV, against a bar of 0.35 and 1.76 for predicting no change", "least_change_taken_as_resolved": "0.95 eV"}, "conduction offset": {"bar": "missed, with a mean error in a change of 0.70 eV, against a bar of 0.35 and 1.42 for predicting no change", "least_change_taken_as_resolved": "0.95 eV"}}}, "known_limit": "Our DFT code often warns that a k-mesh, which is shifted off Γ, lacks the crystal's symmetry. For 107 bulk crystals with that warning, the HSE06 gaps were within 0.1 eV of VASP's. Its effect on the slabs is untested.", "warnings": ["Nothing tests how far the two crystals would react in time, or whether this interface could be grown. Other faces, endings or oxygen contents can give very different values."], "caution": "Some of these results are doubtful; see the notes after them.", "substrate": {"formula": "ScAlCO", "space_group": "R-3m", "lattice_lengths_A": [3.268, 3.268, 30.049], "face": "(01-12)", "cells_in_the_ending": 1, "outer_planes_before_relaxing": "Al, O at 0.3 Å, C at 0.8 Å, Sc₂ at 1.5 Å (the cut goes through a plane of Al₂O, and leaves it partly filled, with Al)", "on_the_relaxed_bare_face": "each element's outermost atom lies at a depth of 0.0 Å for Al, 0.1 Å for O, 0.4 Å for C and 1.1 Å for Sc", "hse06_gap_eV": 1.17, "r2scan_rvv10_gap_without_spin_orbit_coupling_eV": 0.6, "spin_orbit_coupling_included": false, "bare_ionisation_energy_eV": 3.65, "bare_electron_affinity_eV": 2.48}, "film": {"formula": "SrSe", "space_group": "Fm-3m", "lattice_lengths_A": [6.251, 6.251, 6.251], "face": "(100)", "cells_in_the_ending": 1, "outer_planes_before_relaxing": "SrSe, SrSe at 3.1 Å", "on_the_relaxed_bare_face": "each element's outermost atom lies at a depth of 0.0 Å for Se and 0.1 Å for Sr", "note": "The lattice lengths are the unstrained crystal's, and the bare levels the strained film's.", "hse06_gap_eV": 2.94, "r2scan_rvv10_gap_without_spin_orbit_coupling_eV": 2.6, "spin_orbit_coupling_included": true, "bare_ionisation_energy_eV": 4.96, "bare_electron_affinity_eV": 2.02}, "fit": "5 cells of SrSe(100) on 3 of ScAlCO(01-12), with [031] along [2-1-10], in 99.9 Å² and 252 atoms; the film is strained by +3.1% and −0.8% in the plane and −0.1% along its normal", "values": {"valence_offset_eV": -1.85, "conduction_offset_eV": -0.07, "work_of_separation_J_per_m2": 0.47, "shortest_distance_across_A": 2.55, "interface_dipole_eV": -0.54, "alignment": "between types I and II, as the two conduction edges are nearly level"}, "standard_errors": {}, "definitions": {"valence_offset_eV": "The film's valence edge less the substrate's.", "conduction_offset_eV": "The film's conduction edge less the substrate's.", "work_of_separation_J_per_m2": "The energy to part the interface into two relaxed slabs, with the film still strained.", "shortest_distance_across_A": "The shortest distance between an atom of the substrate and one of the film.", "interface_dipole_eV": "How far joining raises the film's levels against the substrate's, from where a common vacuum level puts them."}, "search": ["the learned potential PET-MAD, with D3's dispersion, relaxed 32 placings, and has a work of separation of 0.48 J/m² for this one", "ScAlCO ends, before relaxing and in one cell of its face, in Al, O at 0.3 Å, C at 0.8 Å, Sc₂ at 1.5 Å (the cut goes through a plane of Al₂O, and leaves it partly filled, with Al)", "SrSe ends, before relaxing and in one cell of its face, in SrSe, SrSe at 3.1 Å"], "other_endings": [], "bonding": "shortest distance across 2.55 Å (Se–Al, the film's atom first); contacts within 1.17 times their covalent radii and 0.7 Å of both atoms' shortest: Se–Al 2.0 per nm² at 2.55–2.61 Å, Sr–O 1.0 per nm² at 2.61 Å, Sr–Al 1.0 per nm² at 3.06 Å, Sr–Sc 3.0 per nm² at 3.74–4.19 Å", "structure": {"cell_A": [[9.805, 0.0, 0.0], [0.0, 10.192, 0.0], [0.0, 0.0, 53.76]], "symbols": "Al O C Sc Sc C O Al Al O C Sc Sc C O Al Al O C Sc Sc C O Al Al O C Sc Sc C O Al Al O C Sc Sc C O Al Al O C Sc Sc C O Al Al O C Sc Sc C O Al Al O C Sc Sc C O Al Al O C Sc Sc C O Al Al O C Sc Sc C O Al Al O C Sc Sc C O Al Al O C Sc Sc C O Al Al O C Sc Sc C O Al Al O C Sc Sc C O Al Al O C Sc Sc C O Al Al O C Sc Sc C O Al Al O C Sc Sc C O Al Al O C Sc Sc C O Al Al O C Sc Sc C O Al Al O C Sc Sc C O Al Al O C Sc Sc C O Al Al O C Sc Sc C O Al Al O C Sc Sc C O Al Al O C Sc Sc C O Al Sr Se Sr Se Sr Se Sr Se Sr Se Sr Se Sr Se Sr Se Sr Se Sr Se Sr Se Sr Se Sr Se Sr Se Sr Se Sr Se Sr Se Sr Se Sr Se Sr Se Sr Se Sr Se Sr Se Sr Se Sr Se Sr Se Sr Se Sr Se Sr Se Sr Se", "substrate_atoms": 192, "positions_from_the_learned_potential_A": [[0.0, 9.09, 6.99], [9.8, 7.31, 7.09], [1.63, 9.97, 7.45], [1.63, 6.6, 8.14], [9.8, 1.52, 8.12], [1.63, 2.94, 8.77], [0.0, 5.7, 9.22], [1.63, 9.67, 9.48], [9.8, 3.89, 9.51], [1.63, 7.84, 9.79], [0.0, 0.34, 10.21], [9.81, 6.98, 10.91], [1.63, 1.98, 10.9], [0.0, 3.58, 11.54], [1.63, 6.24, 12.01], [0.0, 10.18, 12.21], [1.63, 4.44, 12.34], [0.0, 8.38, 12.55], [1.63, 0.86, 13.01], [1.63, 7.57, 13.67], [0.0, 2.48, 13.67], [1.63, 4.09, 14.32], [0.0, 6.76, 14.78], [1.63, 0.51, 15.0], [0.0, 4.96, 15.12], [1.63, 8.9, 15.34], [0.0, 1.39, 15.79], [0.0, 8.1, 16.45], [1.63, 3.0, 16.45], [0.0, 4.61, 17.1], [1.63, 7.29, 17.56], [0.0, 1.04, 17.78], [1.63, 5.49, 17.9], [0.0, 9.43, 18.12], [1.63, 1.91, 18.57], [1.63, 8.62, 19.23], [0.0, 3.52, 19.23], [1.63, 5.14, 19.89], [0.0, 7.81, 20.34], [1.63, 1.56, 20.56], [3.27, 6.01, 20.68], [1.63, 9.95, 20.9], [0.0, 2.44, 21.35], [0.0, 9.14, 22.01], [1.63, 4.05, 22.01], [3.27, 5.66, 22.67], [1.63, 8.34, 23.12], [9.8, 2.1, 23.33], [1.63, 6.53, 23.46], [3.27, 0.3, 23.63], [1.64, 2.94, 24.15], [1.66, 9.77, 24.75], [0.01, 4.53, 24.78], [1.63, 6.17, 25.46], [0.01, 8.91, 25.86], [1.68, 2.63, 26.19], [3.28, 7.05, 26.16], [1.75, 0.82, 26.44], [0.0, 3.5, 26.94], [9.8, 0.13, 27.39], [1.58, 4.96, 27.63], [3.27, 6.97, 28.17], [1.47, 9.42, 28.49], [1.53, 7.67, 28.31], [3.27, 9.09, 6.99], [3.27, 7.31, 7.09], [4.9, 9.97, 7.45], [4.9, 6.6, 8.14], [3.27, 1.52, 8.12], [4.9, 2.94, 8.77], [3.27, 5.7, 9.22], [4.9, 9.67, 9.48], [3.27, 3.89, 9.51], [4.9, 7.84, 9.79], [3.27, 0.34, 10.21], [3.27, 6.98, 10.91], [4.9, 1.98, 10.9], [3.27, 3.58, 11.54], [4.9, 6.24, 12.01], [3.27, 10.18, 12.21], [4.9, 4.44, 12.34], [3.27, 8.38, 12.55], [4.9, 0.86, 13.01], [4.9, 7.57, 13.67], [3.27, 2.48, 13.67], [4.9, 4.09, 14.32], [3.27, 6.76, 14.78], [4.9, 0.51, 15.0], [3.27, 4.96, 15.12], [4.9, 8.9, 15.34], [3.27, 1.39, 15.79], [3.27, 8.1, 16.45], [4.9, 3.0, 16.45], [3.27, 4.61, 17.1], [4.9, 7.29, 17.56], [3.27, 1.04, 17.78], [4.9, 5.49, 17.9], [3.27, 9.43, 18.12], [4.9, 1.91, 18.57], [4.9, 8.62, 19.23], [3.27, 3.52, 19.23], [4.9, 5.14, 19.89], [3.27, 7.81, 20.34], [4.9, 1.56, 20.56], [6.54, 6.01, 20.68], [4.9, 9.95, 20.9], [3.27, 2.44, 21.35], [3.27, 9.14, 22.01], [4.9, 4.05, 22.01], [6.54, 5.66, 22.67], [4.9, 8.34, 23.12], [3.27, 2.1, 23.33], [4.9, 6.53, 23.47], [6.55, 0.29, 23.66], [4.9, 2.92, 24.16], [4.89, 9.8, 24.77], [3.26, 4.55, 24.8], [4.91, 6.16, 25.47], [3.29, 8.87, 25.82], [4.89, 2.63, 26.21], [6.54, 7.05, 26.25], [4.86, 0.81, 26.55], [3.28, 3.62, 26.98], [3.31, 9.89, 27.66], [4.94, 5.04, 27.52], [6.62, 6.71, 28.29], [5.06, 9.37, 28.78], [4.96, 7.53, 28.94], [6.54, 9.09, 6.99], [6.54, 7.31, 7.09], [8.17, 9.97, 7.45], [8.17, 6.6, 8.14], [6.54, 1.52, 8.12], [8.17, 2.94, 8.77], [6.54, 5.7, 9.22], [8.17, 9.67, 9.48], [6.54, 3.89, 9.51], [8.17, 7.84, 9.79], [6.54, 0.34, 10.21], [6.54, 6.98, 10.91], [8.17, 1.98, 10.9], [6.54, 3.58, 11.54], [8.17, 6.24, 12.01], [6.54, 10.18, 12.21], [8.17, 4.44, 12.34], [6.54, 8.38, 12.55], [8.17, 0.86, 13.01], [8.17, 7.57, 13.67], [6.54, 2.48, 13.67], [8.17, 4.09, 14.32], [6.54, 6.76, 14.78], [8.17, 0.51, 15.0], [6.54, 4.96, 15.12], [8.17, 8.9, 15.34], [6.54, 1.39, 15.79], [6.54, 8.1, 16.45], [8.17, 3.0, 16.45], [6.54, 4.61, 17.1], [8.17, 7.29, 17.56], [6.54, 1.04, 17.78], [8.17, 5.49, 17.9], [6.54, 9.43, 18.12], [8.17, 1.91, 18.57], [8.17, 8.62, 19.23], [6.54, 3.52, 19.23], [8.17, 5.14, 19.89], [6.54, 7.81, 20.34], [8.17, 1.56, 20.56], [9.81, 6.01, 20.68], [8.17, 9.95, 20.9], [6.54, 2.44, 21.35], [6.54, 9.14, 22.01], [8.17, 4.05, 22.01], [9.81, 5.66, 22.67], [8.17, 8.34, 23.12], [6.54, 2.1, 23.33], [8.17, 6.52, 23.46], [9.79, 0.29, 23.65], [8.17, 2.98, 24.11], [8.16, 9.68, 24.75], [6.53, 4.55, 24.78], [8.16, 6.18, 25.44], [6.51, 8.88, 25.9], [8.14, 2.66, 26.13], [9.78, 7.05, 26.16], [8.1, 0.86, 26.34], [6.53, 3.61, 26.88], [6.55, 10.16, 27.52], [8.17, 5.04, 27.53], [9.75, 6.7, 28.16], [8.23, 9.53, 28.45], [8.24, 7.74, 28.83], [2.72, 0.42, 46.68], [3.7, 3.48, 46.77], [3.7, 3.48, 43.66], [2.72, 0.42, 43.63], [2.71, 0.42, 40.53], [3.7, 3.48, 40.53], [3.7, 3.48, 37.41], [2.71, 0.42, 37.41], [2.71, 0.44, 34.3], [3.71, 3.51, 34.24], [3.66, 3.4, 31.13], [2.7, 0.47, 31.21], [4.68, 6.53, 46.68], [5.66, 9.59, 46.77], [5.66, 9.6, 43.66], [4.68, 6.53, 43.63], [4.68, 6.53, 40.53], [5.66, 9.59, 40.53], [5.66, 9.59, 37.41], [4.68, 6.53, 37.41], [4.7, 6.55, 34.36], [5.66, 9.62, 34.33], [5.63, 9.78, 31.29], [4.72, 6.69, 31.32], [8.6, 8.57, 46.68], [9.58, 1.44, 46.77], [9.59, 1.44, 43.66], [8.6, 8.57, 43.63], [8.6, 8.57, 40.53], [9.58, 1.44, 40.53], [9.58, 1.44, 37.41], [8.6, 8.57, 37.41], [8.58, 8.53, 34.34], [9.56, 1.42, 34.24], [9.59, 1.48, 31.19], [8.55, 8.4, 31.29], [0.76, 4.49, 46.68], [1.74, 7.55, 46.77], [1.74, 7.56, 43.66], [0.76, 4.49, 43.63], [0.75, 4.5, 40.53], [1.73, 7.55, 40.53], [1.73, 7.55, 37.41], [0.75, 4.5, 37.41], [0.76, 4.47, 34.28], [1.73, 7.54, 34.33], [1.74, 7.47, 31.34], [0.8, 4.45, 31.12], [6.64, 2.46, 46.68], [7.62, 5.51, 46.77], [7.62, 5.52, 43.66], [6.64, 2.46, 43.63], [6.64, 2.46, 40.53], [7.62, 5.51, 40.53], [7.62, 5.51, 37.41], [6.64, 2.46, 37.41], [6.63, 2.47, 34.28], [7.62, 5.49, 34.27], [7.56, 5.43, 31.15], [6.65, 2.46, 31.06]], "relaxed_positions_A": [[0.0, 9.09, 6.99], [9.8, 7.31, 7.09], [1.63, 9.97, 7.45], [1.63, 6.6, 8.14], [9.8, 1.52, 8.12], [1.63, 2.94, 8.77], [0.0, 5.7, 9.22], [1.63, 9.67, 9.48], [9.8, 3.89, 9.51], [1.63, 7.84, 9.79], [0.0, 0.34, 10.21], [9.81, 6.98, 10.91], [1.63, 1.98, 10.9], [0.0, 3.58, 11.54], [1.63, 6.24, 12.01], [0.0, 10.18, 12.21], [1.63, 4.44, 12.34], [0.0, 8.38, 12.55], [1.63, 0.86, 13.01], [1.63, 7.57, 13.67], [0.0, 2.48, 13.67], [1.63, 4.09, 14.32], [0.0, 6.76, 14.78], [1.63, 0.51, 15.0], [0.0, 4.96, 15.12], [1.63, 8.9, 15.34], [0.0, 1.39, 15.79], [0.0, 8.1, 16.45], [1.63, 3.0, 16.45], [0.0, 4.61, 17.1], [1.63, 7.29, 17.56], [0.0, 1.04, 17.78], [1.63, 5.49, 17.9], [0.0, 9.43, 18.12], [1.63, 1.91, 18.57], [1.63, 8.62, 19.23], [0.0, 3.52, 19.23], [1.63, 5.14, 19.89], [0.0, 7.81, 20.34], [1.63, 1.56, 20.56], [3.27, 6.01, 20.68], [1.63, 9.95, 20.9], [0.0, 2.44, 21.35], [0.0, 9.14, 22.01], [1.63, 4.05, 22.01], [3.27, 5.66, 22.67], [1.63, 8.34, 23.12], [9.8, 2.09, 23.34], [1.63, 6.53, 23.46], [3.26, 0.29, 23.64], [1.64, 2.97, 24.15], [1.66, 9.72, 24.76], [0.01, 4.53, 24.78], [1.62, 6.17, 25.46], [0.01, 8.9, 25.87], [1.68, 2.61, 26.18], [3.28, 7.05, 26.17], [1.75, 0.81, 26.41], [0.0, 3.47, 26.94], [9.8, 0.16, 27.39], [1.57, 4.95, 27.64], [3.27, 6.96, 28.18], [1.47, 9.44, 28.47], [1.53, 7.69, 28.36], [3.27, 9.09, 6.99], [3.27, 7.31, 7.09], [4.9, 9.97, 7.45], [4.9, 6.6, 8.14], [3.27, 1.52, 8.12], [4.9, 2.94, 8.77], [3.27, 5.7, 9.22], [4.9, 9.67, 9.48], [3.27, 3.89, 9.51], [4.9, 7.84, 9.79], [3.27, 0.34, 10.21], [3.27, 6.98, 10.91], [4.9, 1.98, 10.9], [3.27, 3.58, 11.54], [4.9, 6.24, 12.01], [3.27, 10.18, 12.21], [4.9, 4.44, 12.34], [3.27, 8.38, 12.55], [4.9, 0.86, 13.01], [4.9, 7.57, 13.67], [3.27, 2.48, 13.67], [4.9, 4.09, 14.32], [3.27, 6.76, 14.78], [4.9, 0.51, 15.0], [3.27, 4.96, 15.12], [4.9, 8.9, 15.34], [3.27, 1.39, 15.79], [3.27, 8.1, 16.45], [4.9, 3.0, 16.45], [3.27, 4.61, 17.1], [4.9, 7.29, 17.56], [3.27, 1.04, 17.78], [4.9, 5.49, 17.9], [3.27, 9.43, 18.12], [4.9, 1.91, 18.57], [4.9, 8.62, 19.23], [3.27, 3.52, 19.23], [4.9, 5.14, 19.89], [3.27, 7.81, 20.34], [4.9, 1.56, 20.56], [6.54, 6.01, 20.68], [4.9, 9.95, 20.9], [3.27, 2.44, 21.35], [3.27, 9.14, 22.01], [4.9, 4.05, 22.01], [6.54, 5.66, 22.67], [4.9, 8.34, 23.12], [3.26, 2.1, 23.33], [4.9, 6.54, 23.47], [6.55, 0.28, 23.66], [4.9, 2.92, 24.16], [4.89, 9.79, 24.77], [3.26, 4.55, 24.8], [4.91, 6.15, 25.47], [3.3, 8.86, 25.82], [4.89, 2.62, 26.21], [6.54, 7.06, 26.25], [4.85, 0.8, 26.54], [3.27, 3.62, 26.97], [3.31, 9.89, 27.65], [4.94, 5.05, 27.51], [6.61, 6.71, 28.3], [5.06, 9.38, 28.78], [4.96, 7.53, 28.94], [6.54, 9.09, 6.99], [6.54, 7.31, 7.09], [8.17, 9.97, 7.45], [8.17, 6.6, 8.14], [6.54, 1.52, 8.12], [8.17, 2.94, 8.77], [6.54, 5.7, 9.22], [8.17, 9.67, 9.48], [6.54, 3.89, 9.51], [8.17, 7.84, 9.79], [6.54, 0.34, 10.21], [6.54, 6.98, 10.91], [8.17, 1.98, 10.9], [6.54, 3.58, 11.54], [8.17, 6.24, 12.01], [6.54, 10.18, 12.21], [8.17, 4.44, 12.34], [6.54, 8.38, 12.55], [8.17, 0.86, 13.01], [8.17, 7.57, 13.67], [6.54, 2.48, 13.67], [8.17, 4.09, 14.32], [6.54, 6.76, 14.78], [8.17, 0.51, 15.0], [6.54, 4.96, 15.12], [8.17, 8.9, 15.34], [6.54, 1.39, 15.79], [6.54, 8.1, 16.45], [8.17, 3.0, 16.45], [6.54, 4.61, 17.1], [8.17, 7.29, 17.56], [6.54, 1.04, 17.78], [8.17, 5.49, 17.9], [6.54, 9.43, 18.12], [8.17, 1.91, 18.57], [8.17, 8.62, 19.23], [6.54, 3.52, 19.23], [8.17, 5.14, 19.89], [6.54, 7.81, 20.34], [8.17, 1.56, 20.56], [9.81, 6.01, 20.68], [8.17, 9.95, 20.9], [6.54, 2.44, 21.35], [6.54, 9.14, 22.01], [8.17, 4.05, 22.01], [9.81, 5.66, 22.67], [8.17, 8.34, 23.12], [6.54, 2.09, 23.34], [8.17, 6.53, 23.46], [9.8, 0.29, 23.66], [8.17, 2.99, 24.11], [8.16, 9.66, 24.76], [6.53, 4.55, 24.78], [8.16, 6.17, 25.44], [6.5, 8.87, 25.9], [8.14, 2.65, 26.13], [9.78, 7.05, 26.17], [8.1, 0.85, 26.32], [6.53, 3.6, 26.89], [6.55, 10.16, 27.52], [8.16, 5.06, 27.52], [9.76, 6.69, 28.17], [8.23, 9.51, 28.43], [8.24, 7.74, 28.82], [2.72, 0.42, 46.73], [3.7, 3.48, 46.82], [3.71, 3.48, 43.71], [2.72, 0.42, 43.68], [2.72, 0.42, 40.58], [3.7, 3.48, 40.58], [3.7, 3.48, 37.46], [2.72, 0.42, 37.46], [2.72, 0.45, 34.35], [3.71, 3.51, 34.3], [3.67, 3.42, 31.16], [2.71, 0.47, 31.28], [4.68, 6.54, 46.73], [5.66, 9.59, 46.82], [5.67, 9.6, 43.71], [4.68, 6.54, 43.68], [4.68, 6.54, 40.58], [5.66, 9.6, 40.58], [5.66, 9.6, 37.46], [4.68, 6.54, 37.46], [4.7, 6.56, 34.39], [5.66, 9.62, 34.38], [5.64, 9.77, 31.3], [4.73, 6.69, 31.34], [8.61, 8.57, 46.73], [9.59, 1.44, 46.82], [9.59, 1.44, 43.71], [8.6, 8.57, 43.68], [8.6, 8.58, 40.58], [9.58, 1.44, 40.58], [9.58, 1.44, 37.46], [8.6, 8.58, 37.46], [8.58, 8.55, 34.38], [9.57, 1.41, 34.32], [9.6, 1.46, 31.23], [8.56, 8.44, 31.31], [0.76, 4.5, 46.73], [1.74, 7.56, 46.82], [1.75, 7.56, 43.71], [0.76, 4.5, 43.68], [0.76, 4.5, 40.58], [1.74, 7.56, 40.58], [1.74, 7.56, 37.46], [0.76, 4.5, 37.46], [0.76, 4.47, 34.32], [1.74, 7.55, 34.39], [1.75, 7.48, 31.4], [0.8, 4.45, 31.19], [6.65, 2.46, 46.73], [7.62, 5.52, 46.82], [7.63, 5.52, 43.71], [6.64, 2.46, 43.68], [6.64, 2.46, 40.58], [7.62, 5.52, 40.58], [7.62, 5.52, 37.46], [6.64, 2.46, 37.46], [6.64, 2.47, 34.33], [7.63, 5.5, 34.33], [7.59, 5.46, 31.19], [6.66, 2.47, 31.17]], "largest_force_eV_per_A": 0.026}, "notes_on_the_results": {"warnings": ["ScAlCO's bare levels, and so the dipole, are those of its partly filled plane, and may be far from a real surface's. So may the line-up, where the crystals hardly bond."]}, "run_times": ["structure search with the learned potential PET-MAD and D3 (252 atoms): 570 s on 16 vCPUs (AMD EPYC).", "r²SCAN+rVV10 potentials and edges of a bulk crystal in our DFT code, 2 runs (2 to 8 atoms): 5 to 7 s each on 16 vCPUs (AMD EPYC, Intel Xeon).", "HSE06 band edges of a bulk crystal in our DFT code, 2 runs (2 to 8 atoms): 6 s each on 16 vCPUs (AMD EPYC).", "r²SCAN+rVV10 relaxation of a slab in our DFT code, 3 runs (60 to 252 atoms): 42 to 920 s each on 16 vCPUs (AMD EPYC).", "r²SCAN+rVV10 single point of a slab in our DFT code, 3 runs (60 to 252 atoms): 22 to 314 s each on 16 vCPUs (AMD EPYC, Intel Xeon)."]}